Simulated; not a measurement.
{"reaction": "MoH(O)2Cl + H2 → MoH2(O)2 + HCl", "what": "Hydrogenolysis in the gas: one H of H2 takes the place of Cl on Mo, and that leaves with the other.", "about": "One reaction of two uncharged molecules in the gas. The first is a precursor for atomic layer or chemical vapour deposition, a fragment of one or the product of its earlier exchanges, and the other a co-reactant, etchant, by-product or radical that it may meet. Such reactions run where doses overlap, and are only analogues of those on a surface. The reaction was listed by rule, so the same pair may react faster in another way, and its molecules may never have been made. Each is taken as a monomer, though some, such as BH3 and many of Al's, dimerise. Formulas show which atoms are joined, and no multiple bonds.", "method": {"program": "PySCF 2.15.1, in Gaussian basis sets with density fitting. Elements beyond Kr have scalar-relativistic core potentials, and lighter ones no relativity.", "search": "The learned potential OrbMol-v2 searched each molecule's shapes, conformers and spins. It sought the path from random guesses with the bonds half made, and by drawing the free molecules together, and followed each saddle down on both sides. Isomers of one complex are taken to interconvert freely.", "structures": "The lowest few forms of each molecule and the lowest path's saddles were relaxed in ωB97X-D3(BJ), in def2-TZVP with def2-SVP on C and H. So were that path's intermediates, and the reactants' complex and the deepest one where the potential binds them by over 34 kJ/mol, in one whole spin. That functional also gave the harmonic vibrations (by finite differences), the dipoles, the Mayer bond orders and the Hirshfeld charges, whose free atoms are spherical, spin-restricted Hartree–Fock ones.", "energies": "Single points on those structures in def2-TZVPD, with no counterpoise correction. ωB97M-V is the main method, and each molecule has the spin that is lowest in it. Open shells are unrestricted, and so is a singlet saddle, pair's complex or molecule with a partly filled d shell, where ωB97X-D3(BJ) finds that lower. Those states were tested for stability only in that functional, from which the others start. The d⁰ molecules of Cr, Ru and Os were tested too, unless a doubt says otherwise, but are taken as open shells only where all four functionals prefer that by 8 kJ/mol or more, since exact exchange favours it. Other singlet molecules are restricted and untested. r²SCAN has no exact exchange, and usually puts barriers too low. Spin–orbit coupling is left out, but for the levels of free O, OH and halogen atoms, which are from separate first-order PBE0 runs in our DFT code.", "CCSD(T)": "On restricted Hartree–Fock orbitals with a frozen core, in def2-TZVPP, plus MP2's change on going to def2-QZVPP. It isn't extrapolated to a complete basis. Transition metals' outer s and p shells, and the d shells of Ga to Br and In to I, are correlated in these valence bases with no counterpoise correction, which overbinds their saddles and complexes (by up to 26 kJ/mol, or 39%, in a few tests in MP2).", "thermal_terms": "Ideal gases at 1 bar, of rigid rotors with unscaled harmonic vibrations, each in one conformer. The entropy of modes under about 100 cm⁻¹ is damped by Grimme's formula. All the methods share these terms.", "rates": "Transition-state theory from the free reactants over each saddle, with Eckart's tunnelling. That is in series with their meeting, as hard spheres 5 Å across, and with the products' parting, by detailed balance with such a meeting (or for a single product, with its falling apart at kT/h). They're forward rates, in the limit of high pressure, with any complex in a steady state. An error of 10 kJ/mol changes one eightfold at 300 °C. The shared entropies' error can be tenfold too, and isn't in the spread."}, "known_errors": ["Against measurements on small molecules, ωB97M-V missed three of our five marks. Its reaction enthalpies are off by 7 kJ/mol on average (8%) in 27 cases with no transition metal, which passed, and by 20 (24%) in 14 with one, which missed. Its 16 rates of abstraction are off threefold on average, which passed. Its 12 other rates are off twentyfold, and their changes between like cases by 106%, which missed. The worst are its only two of transition metals: Ti(NMe2)4 with NH3 is ten million times too slow, for no known reason, and Fe(CO)4 with H2, which changes spin, 20,000 times too fast. Its 20 activation energies are off by 7 kJ/mol (42%), which missed. In that order CCSD(T), which lacks that Ti case, is off by 6%, 16%, elevenfold, eightfold and 21%. Four more cases have no calculated rate. Nearly all the rates are of silanes and germanes, and none is of Mo, W, Ru, Rh or Ir, nor of an exchange between centres, a silylation, an addition to an oxo or a transfer of O.", "In 47 random cases with a rate, most of them small, a separate search from other random starts gave one over ten times higher in 1 (2%), by 300,000 times, and over ten times lower in 2.", "DFT refines only the potential's lowest saddle for a stage, unless that fails. "], "molecules": {"MoH(O)2Cl": {"spin": "singlet", "reacting_bonds": ["Mo–Cl 2.24 Å, order 1.00"], "charges_e": ["Mo +0.86"], "dipole_D": 1.49, "symmetry_number": 1}, "H2": {"spin": "singlet", "reacting_bonds": ["H–H 0.76 Å, order 1.00"], "dipole_D": 0.0, "symmetry_number": 2}, "MoH2(O)2": {"spin": "singlet", "reacting_bonds": ["Mo–H 1.72 Å, order 0.94"], "charges_e": ["Mo +0.86"], "dipole_D": 2.39, "symmetry_number": 2}, "HCl": {"spin": "singlet", "reacting_bonds": ["H–Cl 1.28 Å, order 0.99"], "dipole_D": 1.26, "symmetry_number": 1}}, "reaction_enthalpy_at_298_K_kJ_mol": {"ωB97M-V": 133.7, "PW6B95-D3(BJ)": 142.8, "PBE0-D3(BJ)": 139.3, "r²SCAN-D4": 151.3, "CCSD(T)": 142.0, "range": "17.6 kJ/mol, 12% of their mean size", "signs": "agree"}, "of_which_zero_point_kJ_mol": 5.6, "reaction_entropy_at_298_K_J_mol_K": 16.4, "ωB97M-V_reaction_free_energy_at_1_bar_kJ_mol": {"100 °C": 127.7, "200 °C": 126.4, "300 °C": 125.3, "400 °C": 124.3}, "paths": [{"whole_spin": "singlet", "tries": 64, "path": "The lowest found. A lower one may exist.", "stages": [{"no_barrier": "On the potential the free products can fall together into the reactants' complex with no barrier. ωB97X-D3(BJ) single points at 21 places on that approach, from +1 to -149 kJ/mol over those molecules in their lowest spins, show none over 4 kJ/mol, though one between two of them wouldn't show, and that functional and basis tend to bind more than ωB97M-V does."}], "lowest_complexes_found": [{"what": "the products' complex", "enthalpy_over_the_free_reactants_at_298_K_kJ_mol": {"ωB97M-V": 107.1, "PW6B95-D3(BJ)": 114.7, "PBE0-D3(BJ)": 107.8, "r²SCAN-D4": 119.9, "range": "12.8 kJ/mol, 11% of their mean size", "signs": "agree"}, "entropy_at_298_K_J_mol_K": -105.4, "parting": ["Mo–Cl 2.67 Å, order 0.39", "H–H 2.44 Å, order 0.00"], "forming": ["Mo–H 1.71 Å, order 0.91", "H–Cl 1.29 Å, order 0.95"], "charge_on_the_first_reactants_atoms_e": -0.03}]}], "rates": {"no_saddle": "The methods enter only by the reaction's free energy, so their agreement says nothing of the rate's error.", "°C": [100, 200, 300, 400], "log10_rate_constant_cm3_per_molecule_and_s": {"ωB97M-V": [-27.3, -23.3, -20.7, -18.9], "PW6B95-D3(BJ)": [-28.5, -24.3, -21.5, -19.6], "PBE0-D3(BJ)": [-28.0, -23.9, -21.2, -19.3], "r²SCAN-D4": [-29.7, -25.2, -22.3, -20.3], "CCSD(T)": [-28.4, -24.2, -21.5, -19.5], "range": [2.4, 1.9, 1.6, 1.4]}, "ωB97M-V_log10_chance_per_collision": [-18.4, -14.5, -12.0, -10.2], "ωB97M-V_limited_at_300_°C_by": "the products' parting, so this is only a ceiling, and the need to line up can make the real rate far lower"}, "run_times": ["search over shapes, conformers and spins, with the learned potential OrbMol-v2, 4 runs (2 to 5 atoms): 10 to 18 s each on 4 vCPUs (AMD EPYC, Intel Xeon).", "ωB97X-D3(BJ) relaxations and vibrations, and single points in four functionals, in PySCF (5 atoms): 83 s on 8 vCPUs (AMD EPYC).", "ωB97X-D3(BJ) relaxations and vibrations, and single points in four functionals, in PySCF, 3 runs (2 to 5 atoms): 8 to 118 s each on 4 vCPUs (AMD EPYC).", "search for a reaction's path, with the learned potential OrbMol-v2 (7 atoms): 84 s on 16 vCPUs (Intel Xeon).", "ωB97X-D3(BJ) single points along a path, in PySCF (7 atoms): 102 s on 8 vCPUs (Intel Xeon).", "ωB97X-D3(BJ) relaxation of a complex, its vibrations, and single points in four functionals, in PySCF (7 atoms): 228 s on 8 vCPUs (Intel Xeon).", "CCSD(T) in a triple-zeta basis, and MP2 in that and a quadruple-zeta one, in PySCF (5 atoms): 125 s on 8 vCPUs (AMD EPYC).", "CCSD(T) in a triple-zeta basis, and MP2 in that and a quadruple-zeta one, in PySCF, 3 runs (2 to 5 atoms): 4 to 125 s each on 4 vCPUs (AMD EPYC)."]}